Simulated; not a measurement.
{"formula": "Ac2O2Se", "space_group": "P-3m1", "property": "Bader charges", "method": {"name": "r²SCAN, with Bader's analysis of the density", "program": "our DFT code", "known_error": "In our tests on over 100 crystals, our DFT code's and VASP's mean charges of an element differed by 0.01 e in the median, and by about 0.3 e at most, in perchlorates, where our DFT code's match a calculation with all the electrons."}, "notes": ["A Bader charge is not an oxidation state: in a salt it's usually smaller, and in an alloy it also counts how the atoms share the space.", "Our own script averages the atoms' charges, and gives any maximum of the density on a bond between two like atoms of a non-metal or metalloid to those atoms.", "The values leave out spin–orbit coupling.", "The remaining notes are on the crystal's structure and ground state.", "The gap in r²SCAN is typically 20 to 30% too narrow, by our tests.", "With spin–orbit coupling a gap in r²SCAN is usually too narrow, so it needn't be nearer the real one than the gap without."], "caution": "The crystal's structure or ground state is in some doubt; see the notes after the results.", "values": {"mean_charges_e": {"Ac": 2.16, "O": -1.46, "Se": -1.4}, "mean_basin_volumes_Å3": {"Ac": 23.5, "O": 16.7, "Se": 35.3}}, "structure": {"cell": {"a": 4.244, "c": 7.423}, "sites": [["Ac", "2d", "1/3", "2/3", 0.2869], ["O", "2d", "1/3", "2/3", 0.6232], ["Se", "1a", 0, 0, 0]], "relaxed_in": "r²SCAN", "starting_structure": "a guess, made by putting other elements into another crystal's structure, and relaxing or resizing it with learned potentials"}, "ground_state": {"method": "r²SCAN", "program": "our DFT code", "energy_above_hull_meV_per_atom": 8, "magnetic_order": "none"}, "notes_on_the_results": {"notes": ["The remaining notes are on the crystal's structure and ground state.", "The crystal lies 8 meV per atom above another structure of this formula, one from our own calculations in space group I4/mmm."]}, "run_times": {"this_property": ["Our DFT code, r²SCAN single point with Bader charges (5 atoms, 375 k-points): 5 s on 4 vCPUs (AMD EPYC)."]}}